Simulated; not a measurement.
{"series": "Mo at the Σ5 (310)[001] symmetric tilt boundary of fcc metals", "what_changes": "the host", "about": "These values are gathered from the members' own records, and the series may have further members that aren't given here. A pair of members is compared in the methods that have both. The methods disagree on it if two put it in opposite orders, each by more than any stated margin, and it's otherwise too close to tell if one is within that margin. Signs are counted likewise. A percentage is null where the mean size is within the margin. Agreement between methods doesn't show that they're right.", "quantities": [{"quantity": "segregation energy, in eV: the guest's lowest form at the boundary less its lowest in the bulk, so negative where it's bound", "methods_and_checks": ["r²SCAN relaxations, from a learned potential's search, with the other methods as single points on those structures, scaled to their own lattices. They're at 0 K, with one guest in a small periodic cell. In our tests on 14 cases in metals, twice the area moved the lowest segregation energy by 0.04 eV on average (6% of the mean size, and at most 0.20 eV), and the change in the work of separation by 0.05 eV on average (5% of the mean size, and at most 0.39 eV). Harder searches on other potentials found a form over 0.05 eV lower, in the bulk or at the boundary, in none of 40 random cases, and on the faces in 1 of 40. This sort missed its lab check, of segregation energies in metals. Differences between guests' enthalpies in one metal were off by 0.43 eV, or 139% of their measured size. The median of three of our higher-energy boundaries stood for a polycrystal. Ours is the lowest site's energy at 0 K, while a measurement is made hot, and averages over many sites."], "members": [{"member": "Cu", "r²SCAN": -0.82, "PBEsol": -0.78, "RPBE": -0.54}, {"member": "Rh", "r²SCAN": -0.21, "PBEsol": -0.2, "RPBE": -0.19}, {"member": "Ir", "r²SCAN": -0.28, "PBEsol": -0.27, "RPBE": -0.26}], "agreement": {"margin": 0.05, "all methods": {"on_each_member's_sign": {"agree": 3, "disagree": 0}, "on_each_pair's_order": {"agree": 3, "disagree": 0}}, "PBEsol against r²SCAN": {"on_each_member's_sign": {"agree": 3, "disagree": 0}, "on_each_pair's_order": {"agree": 3, "disagree": 0}, "mean_difference": 0.02, "mean_absolute_difference_as_percent_of_the_mean_size": 4.6, "mean_absolute_difference_in_changes_between_members_as_percent_of_their_mean_size": 4.9}, "RPBE against r²SCAN": {"on_each_member's_sign": {"agree": 3, "disagree": 0}, "on_each_pair's_order": {"agree": 3, "disagree": 0}, "mean_difference": 0.107, "mean_absolute_difference_as_percent_of_the_mean_size": 24.4, "mean_absolute_difference_in_changes_between_members_as_percent_of_their_mean_size": 42.6}}}, {"quantity": "change in the ideal work of separation, in eV for each guest, when the boundary is parted into two free faces, with the guest in its lowest form on or just under either face", "methods_and_checks": ["r²SCAN relaxations, from a learned potential's search, with the other methods as single points on those structures, scaled to their own lattices. They're at 0 K, with one guest in a small periodic cell. In our tests on 14 cases in metals, twice the area moved the lowest segregation energy by 0.04 eV on average (6% of the mean size, and at most 0.20 eV), and the change in the work of separation by 0.05 eV on average (5% of the mean size, and at most 0.39 eV). Harder searches on other potentials found a form over 0.05 eV lower, in the bulk or at the boundary, in none of 40 random cases, and on the faces in 1 of 40. This sort passed its lab check, of the sign of a guest's effect on cohesion in metals. Most of those measurements are loose, and the size of the change is unchecked."], "members": [{"member": "Cu", "r²SCAN": 0.43, "PBEsol": 0.4, "RPBE": 0.18}, {"member": "Rh", "r²SCAN": -0.11, "PBEsol": -0.12, "RPBE": -0.12}, {"member": "Ir", "r²SCAN": 0.02, "PBEsol": 0.03, "RPBE": 0.01}], "agreement": {"margin": 0.05, "all methods": {"on_each_member's_sign": {"agree": 2, "disagree": 0, "too_close_to_tell": 1}, "on_each_pair's_order": {"agree": 3, "disagree": 0}}, "PBEsol against r²SCAN": {"on_each_member's_sign": {"agree": 2, "disagree": 0, "too_close_to_tell": 1}, "on_each_pair's_order": {"agree": 3, "disagree": 0}, "mean_difference": -0.01, "mean_absolute_difference_as_percent_of_the_mean_size": 8.9, "mean_absolute_difference_in_changes_between_members_as_percent_of_their_mean_size": 7.4}, "RPBE against r²SCAN": {"on_each_member's_sign": {"agree": 2, "disagree": 0, "too_close_to_tell": 1}, "on_each_pair's_order": {"agree": 3, "disagree": 0}, "mean_difference": -0.09, "mean_absolute_difference_as_percent_of_the_mean_size": 48.2, "mean_absolute_difference_in_changes_between_members_as_percent_of_their_mean_size": 44.4}}}]}